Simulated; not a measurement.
{"formula": "La3Y5O12", "space_group": "P1", "property": "Bader charges", "method": {"name": "r²SCAN, with Bader's analysis of the density", "program": "our DFT code", "known_error": "In our tests on over 100 crystals, our DFT code's and VASP's mean charges of an element differed by 0.01 e in the median, and by about 0.3 e at most, in perchlorates, where our DFT code's match a calculation with all the electrons."}, "notes": ["Sites are numbered by element in the order of the structure's list, and are given only where an element's atoms differ by 0.05 e or more.", "A Bader charge is not an oxidation state: in a salt it's usually smaller, and in an alloy it also counts how the atoms share the space.", "Our own script averages the atoms' charges, and gives any maximum of the density on a bond between two like atoms of a non-metal or metalloid to those atoms.", "The remaining notes are on the crystal's structure and ground state.", "The gap in r²SCAN is typically 20 to 30% too narrow, by our tests."], "values": {"mean_charges_e": {"La": 2.09, "Y": 2.21, "O": -1.45}, "charges_of_unlike_sites_e": {"O1": -1.44, "O2": -1.41, "O3": -1.46, "O4": -1.45, "O5": -1.46, "O6": -1.41, "O7": -1.45, "O8": -1.41, "O9": -1.44, "O10": -1.46, "O11": -1.45, "O12": -1.48, "O13": -1.45, "O14": -1.46, "O15": -1.44, "O16": -1.46, "O17": -1.43, "O18": -1.45, "O19": -1.46, "O20": -1.43, "O21": -1.48, "O22": -1.43, "O23": -1.44, "O24": -1.43}, "mean_basin_volumes_Å3": {"La": 19.5, "Y": 13.2, "O": 16.6}}, "structure": {"cell": {"a": 9.408, "b": 9.441, "c": 9.445, "alpha": 109.57, "beta": 109.27, "gamma": 109.32}, "sites": [["La", "1a", 0, 0, 0], ["La", "1a", 0.0273, 0.7492, 0.2207], ["La", "1a", 0.2251, 0.9698, 0.6977], ["La", "1a", 0.2866, 0.4686, 0.254], ["La", "1a", 0.5058, 0.9419, 0.4379], ["La", "1a", 0.7777, 0.4645, 0.7449], ["Y", "1a", 0.0022, 0.4958, 0.5035], ["Y", "1a", 0.2469, 0.2236, 0.4767], ["Y", "1a", 0.2548, 0.7129, 0.9662], ["Y", "1a", 0.468, 0.6835, 0.724], ["Y", "1a", 0.5, 0.4378, 0.9396], ["Y", "1a", 0.5421, 0.2554, 0.2214], ["Y", "1a", 0.7157, 0.9709, 0.1839], ["Y", "1a", 0.7513, 0.2195, 0.9732], ["Y", "1a", 0.7532, 0.7172, 0.4664], ["Y", "1a", 0.9682, 0.1847, 0.7167], ["O", "1a", 0.0151, 0.2586, 0.9928], ["O", "1a", 0.022, 0.7472, 0.9556], ["O", "1a", 0.0258, 0.4427, 0.7256], ["O", "1a", 0.2104, 0.4478, 0.4688], ["O", "1a", 0.2231, 0.2382, 0.7197], ["O", "1a", 0.2451, 0.6814, 0.1925], ["O", "1a", 0.2619, 0.7468, 0.7418], ["O", "1a", 0.2917, 0.0027, 0.4836], ["O", "1a", 0.2969, 0.2114, 0.246], ["O", "1a", 0.4805, 0.9882, 0.1924], ["O", "1a", 0.4921, 0.1882, 0.9511], ["O", "1a", 0.4953, 0.6878, 0.9842], ["O", "1a", 0.5096, 0.4567, 0.701], ["O", "1a", 0.5253, 0.4937, 0.2019], ["O", "1a", 0.5347, 0.7277, 0.5227], ["O", "1a", 0.7065, 0.9496, 0.9294], ["O", "1a", 0.7193, 0.1854, 0.7108], ["O", "1a", 0.7424, 0.4787, 0.4911], ["O", "1a", 0.7683, 0.9591, 0.4349], ["O", "1a", 0.7707, 0.4805, 0.0073], ["O", "1a", 0.798, 0.2522, 0.2419], ["O", "1a", 0.9768, 0.9456, 0.7268], ["O", "1a", 0.98, 0.9919, 0.2482], ["O", "1a", 0.9807, 0.6994, 0.435]], "relaxed_in": "r²SCAN", "starting_structure": "a guess, made by putting other elements into another crystal's structure, and relaxing or resizing it with learned potentials"}, "ground_state": {"method": "r²SCAN", "program": "our DFT code", "energy_above_hull_meV_per_atom": 26, "magnetic_order": "none"}, "run_times": {"this_property": ["Our DFT code, r²SCAN single point with Bader charges (40 atoms, 4×4×4 k-mesh): 53 s on 16 vCPUs (AMD EPYC)."]}}